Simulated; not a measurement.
{"material": "Pm-3m BaZrO₃(100) on F-43m InSb(100)", "family": "junctions of semiconductors and insulators", "design": {"substrate": "InSb", "film": "BaZrO3", "fit": 1}, "method": "One abrupt interface between two stoichiometric slabs in vacuum, at 0 K, with the film strained to the substrate. Indices are on the axes of each space group's standard setting. Each crystal was relaxed beforehand in r²SCAN+rVV10 in VASP. The learned potential PET-MAD ranked its faces and endings, and with D3 chose the arrangement, and but for magnetic metals and some other magnets set the film's thinning and inner displacements and each slab's far face, which DFT holds as they are. r²SCAN+rVV10 in our DFT code (PAW, 480 eV, dipole correction) relaxed up to 6 Å on each side of the interface, and the same atoms of each slab alone, for up to three pairs of endings. The values are those of the pair with the highest work of separation less the cost of its two cuts, which is the potential's less what the bare slabs gain in DFT. Band edges are those of the unstrained bulk crystals in HSE06, plus any spin–orbit shift from r²SCAN in VASP, lined up by the atoms' potentials in each slab's middle, and followed to the interface along any field there.", "check_against_measurements": {"summary": "The valence offsets were compared with published measurements on 103 pairs, whatever face was measured, and the conduction offsets on 40, many of them derived from measured gaps. They were 0.91 and 0.93 eV off (root mean square). Half of the valence offsets were within 0.38 eV, but 19 missed by over 1 eV, and the worst by 3.9 eV. Sorted afterwards, those with a face that is said to be made neutral by a partly filled plane, or with a warning of a field, did no better than predicting no change, and those with a gap of over 6 eV were about 1.2 eV off. The work and the dipole are unchecked. About a fifth of the library was added after this comparison: most of its magnets, ordered alloys and semimetals, every crystal of over 24 atoms, and those with Pr, Nd or a noble gas.", "properties": {"valence offset": {"bar": "missed, with a mean error in a change of 0.92 eV, against a bar of 0.35 and 1.76 for predicting no change", "least_change_taken_as_resolved": "0.95 eV"}, "conduction offset": {"bar": "missed, with a mean error in a change of 0.70 eV, against a bar of 0.35 and 1.42 for predicting no change", "least_change_taken_as_resolved": "0.95 eV"}}}, "known_limit": "Our DFT code often warns that a k-mesh, which is shifted off Γ, lacks the crystal's symmetry. For 107 bulk crystals with that warning, the HSE06 gaps were within 0.1 eV of VASP's. Its effect on the slabs is untested.", "warnings": ["Nothing tests how far the two crystals would react in time, or whether this interface could be grown. Other faces, endings or oxygen contents can give very different values."], "caution": "Some of these results are doubtful; see the notes after them.", "substrate": {"formula": "InSb", "space_group": "F-43m", "lattice_lengths_A": [6.528, 6.528, 6.528], "face": "(100)", "cells_in_the_ending": 2, "outer_planes_before_relaxing": "In, Sb₂ at 1.6 Å", "on_the_relaxed_bare_face": "each element's outermost atom lies at a depth of 0.0 Å for In and 0.1 Å for Sb", "hse06_gap_eV": 0.09, "r2scan_rvv10_gap_without_spin_orbit_coupling_eV": 0.09, "spin_orbit_coupling_included": true, "bare_ionisation_energy_eV": 4.43, "bare_electron_affinity_eV": 4.34}, "film": {"formula": "BaZrO3", "space_group": "Pm-3m", "lattice_lengths_A": [4.195, 4.195, 4.195], "face": "(100)", "cells_in_the_ending": 1, "outer_planes_before_relaxing": "ZrO₂, BaO at 2.1 Å", "on_the_relaxed_bare_face": "each element's outermost atom lies at a depth of 0.0 Å for O, 0.0 Å for Zr and 2.0 Å for Ba", "note": "The lattice lengths are the unstrained crystal's, and the bare levels the strained film's.", "hse06_gap_eV": 4.68, "r2scan_rvv10_gap_without_spin_orbit_coupling_eV": 3.74, "spin_orbit_coupling_included": true, "bare_ionisation_energy_eV": 6.36, "bare_electron_affinity_eV": 1.68}, "fit": "5 cells of BaZrO₃(100) on 4 of InSb(100), with [02-1] along [01-1], in 85.2 Å² and 181 atoms; the film is strained by −1.6% and −1.6% in the plane and +1.0% along its normal", "values": {"valence_offset_eV": -3.39, "conduction_offset_eV": 1.2, "work_of_separation_J_per_m2": 0.71, "shortest_distance_across_A": 2.31, "interface_dipole_eV": -1.46, "alignment": "straddling (type I), with the lower conduction edge in InSb and the higher valence edge in InSb"}, "standard_errors": {}, "definitions": {"valence_offset_eV": "The film's valence edge less the substrate's.", "conduction_offset_eV": "The film's conduction edge less the substrate's.", "work_of_separation_J_per_m2": "The energy to part the interface into two relaxed slabs, with the film still strained.", "shortest_distance_across_A": "The shortest distance between an atom of the substrate and one of the film.", "interface_dipole_eV": "How far joining raises the film's levels against the substrate's, from where a common vacuum level puts them."}, "search": ["the learned potential PET-MAD, with D3's dispersion, relaxed 32 placings of 4 pairs of endings, and has a work of separation of 0.76 J/m² for this one", "InSb(100) is made neutral by a partly filled outer plane, and ends, before relaxing and in 2 cells of its face, in In, Sb₂ at 1.6 Å", "BaZrO₃ ends, before relaxing and in one cell of its face, in ZrO₂, BaO at 2.1 Å"], "other_endings": ["in the same DFT with BaZrO₃ ending in BaO, ZrO₂ at 2.1 Å, which ranks 0.20 J/m² behind: valence offset −1.99 eV, conduction offset +2.60 eV, dipole −1.69 eV and work of separation 0.50 J/m², with a bare ionisation energy of 4.73 eV for BaZrO₃ and O–In nearest across (its joined cell's furthest atom, of In, moved 1.65 Å; less sure, for a rearranged joined cell and a rearranged bare slab)", "in the same DFT with InSb ending in Sb, In₂ at 1.6 Å, which ranks 0.66 J/m² behind: valence offset −3.04 eV, conduction offset +1.55 eV, dipole −1.28 eV and work of separation 0.32 J/m², with a bare ionisation energy of 4.60 eV for InSb and O–Sb nearest across (its joined cell's furthest atom, of Sb, moved 1.27 Å; less sure, for a field in a slab, a rearranged joined cell and a rearranged bare slab)"], "bonding": "shortest distance across 2.31 Å (O–In, the film's atom first); contacts within 1.17 times their covalent radii and 0.7 Å of both atoms' shortest: O–In 4.7 per nm² at 2.31–2.33 Å, Zr–In 2.3 per nm² at 2.99–3.00 Å, Zr–Sb 4.7 per nm² at 3.10–3.42 Å", "structure": {"cell_A": [[0.0, 9.231, 0.0], [-9.231, 0.0, 0.0], [0.0, 0.0, 56.0]], "symbols": "In Sb Sb In In Sb Sb In In Sb Sb In In Sb Sb In In Sb Sb In In Sb Sb In In Sb Sb In In Sb Sb In In Sb Sb In In Sb Sb In In Sb Sb In In Sb Sb In In Sb Sb In In Sb Sb In Ba O Zr O O Ba O Zr O O Ba O Zr O O Ba O Zr O O Ba O Zr O O Ba O Zr O O Ba O Zr O O Ba O Zr O O Ba O Zr O O Ba O Zr O O Ba O Zr O O Ba O Zr O O Ba O Zr O O Ba O Zr O O Ba O Zr O O Ba O Zr O O Ba O Zr O O Ba O Zr O O Ba O Zr O O Ba O Zr O O Ba O Zr O O Ba O Zr O O Ba O Zr O O Ba O Zr O O Ba O Zr O O", "substrate_atoms": 56, "positions_from_the_learned_potential_A": [[-2.29, 6.9, 7.24], [-0.36, 2.31, 7.21], [-8.83, 6.92, 7.22], [-9.23, 9.23, 8.91], [-9.23, 4.61, 8.91], [-6.92, 4.6, 10.57], [-2.3, 4.63, 10.57], [-2.31, 6.92, 12.18], [-2.31, 2.31, 12.18], [-9.23, 2.31, 13.81], [-9.23, 6.92, 13.81], [-0.0, 0.0, 15.45], [0.0, 4.62, 15.45], [-6.92, 4.62, 17.08], [-2.31, 4.62, 17.08], [-6.92, 2.31, 18.71], [-2.31, 2.31, 18.71], [-0.0, 2.31, 20.34], [0.0, 6.92, 20.34], [-0.0, 0.0, 21.97], [0.0, 4.62, 21.97], [-6.94, 4.56, 23.57], [-2.29, 4.65, 23.59], [-6.92, 2.31, 25.33], [-6.92, 6.93, 25.09], [-0.06, 2.38, 26.86], [-9.1, 7.68, 26.8], [-9.04, 5.1, 27.72], [-6.9, 2.29, 7.24], [-4.98, 6.92, 7.21], [-4.21, 2.31, 7.22], [-4.61, 4.61, 8.91], [-4.61, 9.23, 8.91], [-2.3, 9.22, 10.57], [-6.92, 0.01, 10.57], [-6.92, 2.31, 12.18], [-6.92, 6.92, 12.18], [-4.62, 6.92, 13.81], [-4.62, 2.31, 13.81], [-4.62, 4.62, 15.45], [-4.62, 0.0, 15.45], [-2.31, 0.0, 17.08], [-6.92, 0.0, 17.08], [-2.31, 6.92, 18.71], [-6.92, 6.92, 18.71], [-4.62, 6.92, 20.34], [-4.62, 2.31, 20.34], [-4.62, 4.62, 21.97], [-4.62, 0.0, 21.97], [-2.32, 9.2, 23.59], [-6.91, 0.06, 23.57], [-2.31, 6.92, 25.32], [-2.31, 2.31, 25.17], [-4.75, 6.18, 26.81], [-4.55, 2.25, 26.86], [-4.8, 8.76, 27.73], [-6.92, 2.32, 48.66], [-4.16, 1.39, 48.79], [-4.16, 1.39, 46.73], [-5.09, 3.24, 46.7], [-6.01, 0.47, 46.7], [-6.93, 2.32, 44.54], [-4.16, 1.39, 44.56], [-4.16, 1.4, 42.46], [-5.08, 3.24, 42.46], [-6.01, 0.47, 42.46], [-6.93, 2.32, 40.34], [-4.16, 1.4, 40.34], [-4.16, 1.4, 38.22], [-5.08, 3.24, 38.22], [-6.01, 0.47, 38.22], [-6.93, 2.32, 36.1], [-4.16, 1.4, 36.1], [-4.16, 1.39, 34.01], [-5.05, 3.25, 33.94], [-6.02, 0.51, 34.05], [-6.93, 2.32, 31.94], [-4.21, 1.22, 31.87], [-4.17, 1.53, 29.85], [-5.16, 3.24, 30.15], [-5.95, 0.34, 29.52], [-3.23, 4.17, 48.66], [-0.47, 3.24, 48.79], [-0.47, 3.24, 46.73], [-1.4, 5.08, 46.7], [-2.31, 2.31, 46.7], [-3.23, 4.16, 44.54], [-0.47, 3.24, 44.56], [-0.47, 3.24, 42.46], [-1.39, 5.09, 42.46], [-2.31, 2.32, 42.46], [-3.24, 4.17, 40.34], [-0.47, 3.24, 40.34], [-0.47, 3.24, 38.22], [-1.39, 5.09, 38.22], [-2.31, 2.32, 38.22], [-3.24, 4.17, 36.1], [-0.47, 3.24, 36.1], [-0.47, 3.25, 34.01], [-1.4, 5.09, 34.02], [-2.31, 2.32, 33.95], [-3.23, 4.19, 31.91], [-0.42, 3.41, 31.87], [-0.46, 3.11, 29.85], [-1.3, 5.12, 29.5], [-2.31, 2.32, 30.02], [-5.08, 7.86, 48.66], [-2.32, 6.93, 48.79], [-2.31, 6.93, 46.73], [-3.24, 8.78, 46.7], [-4.16, 6.01, 46.7], [-5.08, 7.86, 44.54], [-2.31, 6.93, 44.56], [-2.31, 6.93, 42.46], [-3.24, 8.78, 42.46], [-4.16, 6.01, 42.46], [-5.08, 7.86, 40.34], [-2.31, 6.93, 40.34], [-2.31, 6.93, 38.22], [-3.24, 8.78, 38.22], [-4.16, 6.01, 38.22], [-5.08, 7.86, 36.1], [-2.31, 6.93, 36.1], [-2.31, 6.93, 34.01], [-3.23, 8.78, 34.02], [-4.16, 6.01, 33.96], [-5.09, 7.85, 31.85], [-2.31, 6.93, 31.84], [-2.31, 6.93, 29.81], [-3.32, 8.74, 29.51], [-4.12, 5.97, 30.08], [-1.38, 0.48, 48.66], [-7.86, 8.77, 48.79], [-7.85, 8.78, 46.73], [-8.78, 1.39, 46.7], [-0.47, 7.85, 46.7], [-1.39, 0.47, 44.54], [-7.85, 8.78, 44.56], [-7.85, 8.78, 42.46], [-8.78, 1.4, 42.46], [-0.47, 7.86, 42.46], [-1.39, 0.47, 40.34], [-7.85, 8.78, 40.34], [-7.85, 8.78, 38.22], [-8.78, 1.4, 38.22], [-0.47, 7.86, 38.22], [-1.39, 0.47, 36.1], [-7.85, 8.78, 36.1], [-7.84, 8.78, 34.0], [-8.82, 1.38, 33.94], [-0.46, 7.85, 33.95], [-1.4, 0.45, 31.91], [-7.7, 8.76, 31.88], [-7.89, 8.75, 29.83], [-8.7, 1.4, 30.16], [-0.5, 7.9, 30.08], [-8.77, 6.01, 48.66], [-6.01, 5.08, 48.79], [-6.01, 5.09, 46.73], [-6.94, 6.93, 46.7], [-7.85, 4.16, 46.7], [-8.77, 6.01, 44.54], [-6.01, 5.09, 44.56], [-6.01, 5.09, 42.46], [-6.93, 6.93, 42.46], [-7.85, 4.17, 42.46], [-8.78, 6.01, 40.34], [-6.01, 5.09, 40.34], [-6.01, 5.09, 38.22], [-6.93, 6.93, 38.22], [-7.85, 4.17, 38.22], [-8.78, 6.01, 36.1], [-6.01, 5.09, 36.1], [-6.02, 5.09, 34.0], [-6.93, 6.93, 34.03], [-7.84, 4.12, 34.04], [-8.76, 6.02, 31.85], [-6.15, 5.1, 31.88], [-5.97, 5.12, 29.83], [-6.93, 6.93, 29.92], [-7.9, 4.29, 29.53]], "relaxed_positions_A": [[-2.29, 6.9, 7.24], [-0.36, 2.31, 7.21], [-8.83, 6.92, 7.22], [-9.23, 9.23, 8.91], [-9.23, 4.61, 8.91], [-6.92, 4.6, 10.57], [-2.3, 4.63, 10.57], [-2.31, 6.92, 12.18], [-2.31, 2.31, 12.18], [-9.23, 2.31, 13.81], [-9.23, 6.92, 13.81], [0.0, 0.0, 15.45], [0.0, 4.62, 15.45], [-6.92, 4.62, 17.08], [-2.31, 4.62, 17.08], [-6.92, 2.31, 18.71], [-2.31, 2.31, 18.71], [0.0, 2.31, 20.34], [0.0, 6.92, 20.34], [0.0, 0.0, 21.97], [0.0, 4.62, 21.97], [-6.94, 4.55, 23.58], [-2.29, 4.65, 23.61], [-6.92, 2.31, 25.34], [-6.93, 6.93, 25.07], [-0.07, 2.35, 26.9], [-9.09, 7.68, 26.83], [-9.05, 5.1, 27.74], [-6.9, 2.29, 7.24], [-4.98, 6.92, 7.21], [-4.21, 2.31, 7.22], [-4.61, 4.61, 8.91], [-4.61, 9.23, 8.91], [-2.3, 9.22, 10.57], [-6.92, 0.01, 10.57], [-6.92, 2.31, 12.18], [-6.92, 6.92, 12.18], [-4.62, 6.92, 13.81], [-4.62, 2.31, 13.81], [-4.62, 4.62, 15.45], [-4.62, 0.0, 15.45], [-2.31, 0.0, 17.08], [-6.92, 0.0, 17.08], [-2.31, 6.92, 18.71], [-6.92, 6.92, 18.71], [-4.62, 6.92, 20.34], [-4.62, 2.31, 20.34], [-4.62, 4.62, 21.97], [-4.62, 0.0, 21.97], [-2.32, 9.2, 23.61], [-6.91, 0.07, 23.58], [-2.31, 6.93, 25.33], [-2.31, 2.31, 25.18], [-4.76, 6.18, 26.83], [-4.55, 2.28, 26.9], [-4.8, 8.76, 27.74], [-6.92, 2.32, 48.7], [-4.16, 1.39, 48.83], [-4.16, 1.39, 46.77], [-5.09, 3.23, 46.74], [-6.01, 0.47, 46.74], [-6.93, 2.32, 44.58], [-4.16, 1.39, 44.6], [-4.16, 1.39, 42.5], [-5.08, 3.24, 42.5], [-6.01, 0.47, 42.5], [-6.93, 2.32, 40.38], [-4.16, 1.39, 40.38], [-4.16, 1.39, 38.26], [-5.08, 3.24, 38.26], [-6.01, 0.47, 38.26], [-6.93, 2.32, 36.14], [-4.16, 1.39, 36.14], [-4.16, 1.38, 34.04], [-5.04, 3.25, 33.99], [-6.02, 0.51, 34.1], [-6.93, 2.32, 31.97], [-4.21, 1.22, 31.91], [-4.17, 1.53, 29.89], [-5.15, 3.24, 30.21], [-5.97, 0.35, 29.55], [-3.23, 4.17, 48.7], [-0.47, 3.23, 48.83], [-0.47, 3.24, 46.77], [-1.4, 5.08, 46.74], [-2.31, 2.31, 46.74], [-3.23, 4.16, 44.58], [-0.47, 3.24, 44.6], [-0.47, 3.24, 42.5], [-1.39, 5.09, 42.5], [-2.31, 2.32, 42.5], [-3.24, 4.16, 40.38], [-0.47, 3.24, 40.38], [-0.47, 3.24, 38.26], [-1.39, 5.09, 38.26], [-2.31, 2.32, 38.26], [-3.24, 4.16, 36.14], [-0.47, 3.24, 36.14], [-0.47, 3.25, 34.04], [-1.4, 5.09, 34.08], [-2.31, 2.32, 34.0], [-3.23, 4.19, 31.94], [-0.42, 3.41, 31.91], [-0.46, 3.11, 29.89], [-1.31, 5.12, 29.53], [-2.31, 2.32, 30.07], [-5.08, 7.86, 48.7], [-2.32, 6.93, 48.83], [-2.31, 6.93, 46.77], [-3.24, 8.77, 46.74], [-4.16, 6.0, 46.74], [-5.08, 7.86, 44.58], [-2.31, 6.93, 44.6], [-2.31, 6.93, 42.5], [-3.24, 8.78, 42.5], [-4.16, 6.01, 42.5], [-5.08, 7.86, 40.38], [-2.31, 6.93, 40.38], [-2.31, 6.93, 38.26], [-3.24, 8.78, 38.26], [-4.16, 6.01, 38.26], [-5.08, 7.86, 36.14], [-2.31, 6.93, 36.14], [-2.31, 6.93, 34.04], [-3.23, 8.77, 34.08], [-4.16, 6.01, 34.01], [-5.1, 7.84, 31.87], [-2.31, 6.93, 31.88], [-2.31, 6.93, 29.84], [-3.31, 8.74, 29.54], [-4.12, 5.97, 30.14], [-1.38, 0.47, 48.7], [-7.86, 8.77, 48.83], [-7.85, 8.78, 46.77], [-8.78, 1.39, 46.74], [-0.47, 7.85, 46.74], [-1.39, 0.47, 44.58], [-7.85, 8.78, 44.6], [-7.85, 8.78, 42.5], [-8.77, 1.39, 42.5], [-0.47, 7.86, 42.5], [-1.39, 0.47, 40.38], [-7.85, 8.78, 40.38], [-7.85, 8.78, 38.26], [-8.77, 1.39, 38.26], [-0.47, 7.86, 38.26], [-1.39, 0.47, 36.14], [-7.85, 8.78, 36.14], [-7.84, 8.77, 34.03], [-8.81, 1.38, 33.99], [-0.46, 7.85, 34.01], [-1.4, 0.44, 31.94], [-7.7, 8.77, 31.92], [-7.9, 8.74, 29.85], [-8.71, 1.39, 30.21], [-0.5, 7.89, 30.14], [-8.77, 6.01, 48.7], [-6.01, 5.08, 48.83], [-6.01, 5.09, 46.77], [-6.94, 6.93, 46.74], [-7.85, 4.16, 46.74], [-8.77, 6.01, 44.58], [-6.01, 5.09, 44.6], [-6.01, 5.09, 42.5], [-6.93, 6.93, 42.5], [-7.85, 4.16, 42.5], [-8.77, 6.01, 40.38], [-6.01, 5.09, 40.38], [-6.01, 5.09, 38.26], [-6.93, 6.93, 38.26], [-7.85, 4.16, 38.26], [-8.77, 6.01, 36.14], [-6.01, 5.09, 36.14], [-6.02, 5.09, 34.03], [-6.93, 6.93, 34.08], [-7.84, 4.12, 34.1], [-8.76, 6.02, 31.87], [-6.16, 5.1, 31.92], [-5.96, 5.12, 29.85], [-6.93, 6.93, 29.97], [-7.89, 4.28, 29.56]], "largest_force_eV_per_A": 0.054}, "notes_on_the_results": {"warnings": ["InSb's bare levels, and so the dipole, are those of its partly filled plane, and may be far from a real surface's. So may the line-up, where the crystals hardly bond.", "r²SCAN inverts InSb's bands, at least with spin–orbit coupling, so its shifts are those of its p and s levels at Γ, which were told apart once beforehand. Its edges are less sure for that.", "In the slab of BaZrO₃, the elements' potentials have shifted from the bulk's by amounts that differ by 0.27 eV, and their mean places its edges.", "Alone, the slab of InSb has rearranged, moving an atom of In by 1.4 Å. Its bare levels are that slab's, and the work is measured against it."]}, "run_times": ["structure search with the learned potential PET-MAD and D3 (181 atoms): 420 s on 16 vCPUs (Intel Xeon).", "r²SCAN+rVV10 potentials and edges of a bulk crystal in our DFT code, 2 runs (2 to 5 atoms): 5 s each on 16 vCPUs (AMD EPYC).", "HSE06 band edges of a bulk crystal in our DFT code, 2 runs (2 to 5 atoms): 5 to 6 s each on 16 vCPUs (AMD EPYC).", "r²SCAN+rVV10 relaxation of a slab in our DFT code, 7 runs (56 to 181 atoms): 43 to 3,077 s each on 16 vCPUs (AMD EPYC, Intel Xeon).", "r²SCAN+rVV10 single point of a slab in our DFT code, 7 runs (56 to 181 atoms): 26 to 295 s each on 16 vCPUs (AMD EPYC, Intel Xeon)."]}